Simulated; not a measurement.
{"material": "amorphous Si₉₄Ti₆ oxide", "family": "silicate, aluminate and oxynitride glasses", "design": {"Al": 0, "Mg": 0, "Sr": 0, "La": 0, "Y": 0, "Sc": 0, "Ta": 0, "Ti": 6, "nitrogen": 0}, "nominal_atomic_percent": {"Si": 31.33, "Ti": 2.0, "O": 66.67}, "method": "One small cell of this glass, which a learned potential quenched from the melt. r²SCAN in the DFT code relaxed the atoms without spin, in a cell whose volume the potential had set, and HSE06 was run on the result. A gap lies between a cell's highest filled and lowest empty levels at Γ, so tail and defect states count. The formation energy is from the elements' crystals and O₂ and N₂ molecules, with no correction. The quench is many orders of magnitude faster than any real melt's, and the glass has no hydrogen or pores, so a deposited film may be denser or lighter. This composition may crystallise or unmix when it is really melted.", "check_against_measurements": "None of these values has been checked against measurements.", "atoms_in_the_cell": {"O": 54, "Si": 26, "Ti": 1}, "shows_crystalline_order": false, "formation_energy_ev_per_atom": -2.918, "r2scan_gap_ev": 4.675, "hse06_gap_ev": 6.06, "relaxation": {"converged": true, "steps": 10, "energy_change_ev": -0.115, "largest_force_left_ev_per_angstrom": 0.025}, "structure_from_the_learned_potential": {"cubic_cell_side_angstrom": 10.767, "positions_angstrom": {"O": [[7.612, 8.123, 2.944], [9.838, 4.069, 3.405], [7.915, 5.14, 8.323], [8.61, 9.409, 4.895], [9.265, 0.638, 8.551], [5.034, 5.627, 4.21], [7.439, 0.57, 3.521], [1.413, 0.201, 5.209], [8.448, 2.745, 7.02], [2.887, 1.487, 0.96], [4.514, 7.738, 6.519], [0.193, 7.191, 6.708], [0.471, 0.524, 0.745], [9.819, 4.921, 6.534], [7.722, 7.457, 0.301], [5.673, 6.483, 8.609], [2.918, 1.566, 6.855], [7.495, 4.675, 4.479], [2.484, 3.733, 8.32], [9.732, 1.054, 4.651], [1.655, 1.544, 9.345], [9.463, 7.476, 8.965], [0.673, 5.671, 8.836], [8.165, 5.739, 2.192], [6.014, 9.287, 4.741], [8.623, 0.607, 0.34], [5.831, 3.816, 9.098], [2.249, 9.949, 7.567], [1.056, 2.679, 4.393], [4.674, 1.511, 2.924], [5.634, 9.885, 1.757], [1.208, 8.179, 9.015], [9.971, 3.328, 8.736], [2.461, 10.073, 10.297], [5.442, 2.255, 0.482], [5.93, 4.888, 6.592], [0.994, 5.295, 4.807], [9.496, 6.447, 4.454], [9.662, 10.285, 2.57], [4.24, 1.79, 8.99], [2.475, 5.047, 10.659], [6.998, 7.061, 5.375], [3.828, 10.129, 5.493], [3.852, 3.762, 1.79], [3.907, 8.469, 8.96], [6.798, 1.274, 9.265], [1.366, 4.344, 2.279], [3.189, 6.197, 2.214], [9.836, 9.055, 0.259], [0.177, 1.773, 6.813], [4.032, 7.964, 3.886], [5.679, 6.778, 1.93], [3.144, 6.131, 8.199], [7.765, 9.503, 9.432]], "Si": [[9.851, 10.507, 0.997], [4.493, 6.635, 3.038], [10.557, 6.027, 5.645], [4.331, 7.203, 8.065], [8.863, 10.716, 3.9], [4.527, 8.704, 5.235], [2.45, 9.183, 8.97], [9.704, 1.978, 7.804], [2.187, 5.134, 9.053], [0.166, 7.145, 8.365], [8.687, 8.333, 10.106], [9.006, 4.167, 7.678], [2.8, 2.168, 8.36], [4.213, 2.211, 1.551], [1.864, 0.734, 10.746], [7.416, 8.385, 4.522], [0.392, 1.46, 5.23], [7.271, 7.042, 1.778], [6.333, 5.554, 5.178], [8.747, 5.228, 3.608], [2.697, 4.838, 1.495], [5.609, 2.3, 9.648], [2.607, 0.079, 6.29], [0.672, 4.097, 3.716], [6.304, 5.055, 8.174], [8.048, 0.322, 9.605]], "Ti": [[5.734, 10.767, 3.15]]}}, "structure_relaxed_by_dft": {"cubic_cell_side_angstrom": 10.767, "positions_angstrom": {"O": [[7.586, 8.157, 2.931], [9.842, 4.083, 3.382], [7.909, 5.107, 8.312], [8.626, 9.384, 4.888], [9.281, 0.628, 8.568], [5.056, 5.593, 4.161], [7.437, 0.566, 3.54], [1.434, 0.197, 5.209], [8.454, 2.726, 7.01], [2.906, 1.492, 0.931], [4.496, 7.739, 6.542], [0.163, 7.208, 6.687], [0.472, 0.537, 0.729], [9.816, 4.912, 6.532], [7.734, 7.453, 0.299], [5.69, 6.467, 8.604], [2.926, 1.579, 6.836], [7.512, 4.636, 4.494], [2.47, 3.72, 8.359], [9.736, 1.018, 4.681], [1.675, 1.497, 9.326], [9.465, 7.486, 8.966], [0.658, 5.681, 8.79], [8.129, 5.752, 2.208], [6.034, 9.298, 4.803], [8.624, 0.6, 0.349], [5.805, 3.794, 9.056], [2.331, 9.959, 7.575], [1.024, 2.68, 4.41], [4.649, 1.639, 2.948], [5.534, 9.973, 1.951], [1.218, 8.185, 8.975], [9.973, 3.311, 8.723], [2.459, 10.038, 10.323], [5.46, 2.216, 0.465], [5.92, 4.89, 6.574], [0.975, 5.303, 4.803], [9.474, 6.441, 4.45], [9.689, 10.288, 2.576], [4.241, 1.76, 8.98], [2.394, 5.104, 10.669], [6.988, 7.041, 5.322], [3.835, 10.131, 5.447], [3.878, 3.806, 1.659], [3.928, 8.441, 8.994], [6.828, 1.289, 9.241], [1.402, 4.32, 2.307], [3.173, 6.207, 2.228], [9.841, 9.068, 0.258], [0.182, 1.754, 6.818], [4.062, 7.942, 3.91], [5.663, 6.804, 1.906], [3.149, 6.116, 8.218], [7.767, 9.507, 9.448]], "Si": [[9.858, 10.519, 1.001], [4.497, 6.634, 3.027], [10.535, 6.033, 5.632], [4.339, 7.186, 8.081], [8.855, 10.703, 3.898], [4.556, 8.694, 5.247], [2.483, 9.174, 8.979], [9.698, 1.961, 7.802], [2.163, 5.135, 9.058], [0.161, 7.162, 8.34], [8.699, 8.345, 10.117], [9.009, 4.139, 7.669], [2.805, 2.154, 8.357], [4.226, 2.234, 1.527], [1.88, 0.717, 10.743], [7.412, 8.39, 4.513], [0.396, 1.443, 5.24], [7.258, 7.059, 1.784], [6.337, 5.525, 5.149], [8.733, 5.221, 3.604], [2.687, 4.856, 1.482], [5.613, 2.281, 9.635], [2.633, 0.086, 6.281], [0.665, 4.097, 3.721], [6.304, 5.034, 8.154], [8.061, 0.329, 9.616]], "Ti": [[5.664, 0.116, 3.289]]}}, "run_times": ["a learned potential's quench at 7 K/ps in LAMMPS, 4 melts to a run, 4 runs (399 atoms): 3,126 to 3,178 s each on 4 vCPUs (Intel Xeon).", "a learned potential's quench of 6 small cells in LAMMPS (81 atoms): 184 s on 4 vCPUs (AMD EPYC).", "r²SCAN relaxation, 6 runs (81 atoms): 21 to 57 s each on 16 vCPUs (AMD EPYC).", "r²SCAN single point, 6 runs (81 atoms): 6 to 12 s each on 16 vCPUs (AMD EPYC, Intel Xeon).", "HSE06 single point, 6 runs (81 atoms): 14 to 21 s each on 16 vCPUs (AMD EPYC)."]}